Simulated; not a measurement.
{"formula": "Ca8Sb5S", "space_group": "I-4", "property": "orbital make-up of the electronic states", "method": {"name": "r²SCAN+rVV10, with Löwdin's projections of the states", "program": "our DFT code", "known_error": "In our tests on 61 crystals, our DFT code and VASP agreed within 0.05 eV on a centre and 1 point on a share nine times in ten, but another choice of orbitals often changes a share by 10 to 60% of itself, and typically moves a centre by 0.1 eV, or by 0.3 for an early metal's d and 0.7 for a metal's p."}, "notes": ["Our DFT code projects the states on free atoms' orbitals, made orthogonal by Löwdin's method, and our own script averages over energy, so counts and shares are approximate.", "A shell's centre is the mean energy of the middle 80% of its filled states, over all its element's atoms, and its marks are the means around their 10% and 90% points. Its count includes its share of the bonds, so a formally empty shell has one too.", "Energies are from the Fermi level, and states are counted down to −17 eV. A shell may have gaps between its marks, so its centre is a mean and needn't be a level. Weight in a distant band can pull a mark far out, and the centre too.", "Densities of states are of both spins, and are converged to about 5%, except beside narrow peaks and in dips. Those at the Fermi level are averaged over about 0.1 eV, so beside a steep edge they take in its tail.", "The rest of the states lies in shells that aren't named, such as most elements' outer s, or in no orbital, as between the atoms. Most metals' empty p shells aren't projected on, so their neighbours' counts and shares take in part of that weight.", "The empty d shell of Ca is projected on for the shares, and not for the counts.", "The d shell of Ca is wide enough to take in part of the neighbours' states, so its weight at the Fermi level can be too high.", "These states are calculated without spin–orbit coupling, which would split Sb 5p."], "values": {"filled_shells": {"Sb 5s": {"electrons_per_atom": 1.8, "centre_eV": -8.29, "lower_mark_eV": -8.7, "upper_mark_eV": -7.2}, "Sb 5p": {"electrons_per_atom": 4.8, "centre_eV": -1.34, "lower_mark_eV": -2.7, "upper_mark_eV": -0.3}, "S 3p": {"electrons_per_atom": 5.4, "centre_eV": -3.01, "lower_mark_eV": -3.4, "upper_mark_eV": -1.6}}, "states_at_the_fermi_level_per_eV_per_atom": 0.46, "mean_states_per_eV_per_atom_in_ranges_from_the_fermi_level": {"−1.5 to 0 eV": 0.8, "−0.3 to 0 eV": 0.64, "0 to 0.3 eV": 0.21, "0 to 1.5 eV": 0.048}, "shares_at_the_fermi_level_percent": {"Sb 5p": 71, "Ca 3d": 25, "S 3p": 1, "the rest": 3}, "states_at_the_fermi_level_per_eV_per_atom_of_its_element": {"Ca 3d": 0.2, "Sb 5s": 0.004, "Sb 5p": 0.9, "S 3p": 0.057}}, "structure": {"cell": {"a": 9.254, "c": 9.437}, "sites": [["Ca", "8g", 0.0659, 0.1919, 0.2962], ["Ca", "8g", 0.0782, 0.3242, 0.9428], ["Sb", "2a", 0, 0, 0], ["Sb", "8g", 0.1266, 0.2516, 0.6205], ["S", "2c", 0, 0.5, 0.25]], "relaxed_in": "r²SCAN+rVV10", "starting_structure": "a guess, made by putting other elements into a known structure and scaling its cell"}, "ground_state": {"method": "r²SCAN+rVV10", "program": "our DFT code", "energy_above_hull_meV_per_atom": 52, "magnetic_order": "none"}, "notes_on_the_results": {"notes": ["Within 1.5 eV of the Fermi level the density of states, per eV and atom and averaged over about 0.1 eV, is highest (0.97) at −1.05 eV. It stays above half of that from −2.78 to −0.03 eV, which reaches beyond those 1.5 eV. Within 1.5 eV of the Fermi level it is lowest (0.000) at +1.20 eV.", "The remaining notes are on the crystal's structure and ground state.", "The ground state's Fermi level lies about 0.5 eV below a gap of about 1.4 eV, with 1 hole between them for every 14 atoms."]}, "run_times": {"this_property": ["Our DFT code, r²SCAN+rVV10 single point with density of states, 2 runs (14 atoms, 6×6×6 k-mesh, 10×10×10 k-mesh for the density of states): 81 to 86 s each on 16 vCPUs (AMD EPYC).", "Of these, the runs added for the analysis of the shells (methods run: r²SCAN+rVV10) used 23 vCPU-minutes.", "Of these, the runs added for the analysis of the Fermi level (methods run: r²SCAN+rVV10) used 22 vCPU-minutes.", "A calculation may also rest on runs that weren't added for it."]}}